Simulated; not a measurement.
{"series": "On SnF₄(001), one Sn atom takes 1 of a neutral base", "what_changes": "the ligand", "about": "These values are gathered from the members' own records, and the series may have further members that aren't given here. A pair of members is compared in the methods that have both. The methods disagree on it if two put it in opposite orders, each by more than any stated margin, and it's otherwise too close to tell if one is within that margin. Signs are counted likewise. A percentage is null where the mean size is within the margin. Agreement between methods doesn't show that they're right.", "quantities": [{"quantity": "the energy to take up the last ligand, in eV", "methods_and_checks": ["A model of a step in thermal atomic layer etching. Materials and reagents are varied systematically, so this pair needn't be a known or workable etch. Each value is the energy of its equation's right side less the left, so a large positive one is a very unfavourable step. What isn't in square brackets is a gas. Each gas is the one written molecule, though some would condense or form dimers, as those of Al and Ga do strongly. Plane-wave PAW DFT, with no zero-point terms. Learned potentials proposed the structures, r²SCAN+rVV10 converged them, and any other method is a single point on those. RPBE has no dispersion term, so can put a state that dispersion binds, as it does a large adsorbed molecule, far too high. This sort of step hasn't been checked against measurements on surfaces. With two or more ligands on the atom, one search alone can miss a far lower form. "], "members": [{"member": "CH₃CN", "note": "[surface] + CH₃CN → [Sn with 1 CH₃CN].", "r²SCAN+rVV10": -1.05, "HSE06-D3(BJ)": -0.81, "rev-vdW-DF2": -1.14, "RPBE": -0.7, "ωB97M-V": -0.97}, {"member": "CO", "note": "[surface] + CO → [Sn with 1 CO]. In r²SCAN+rVV10 the last CO's uptake costs energy. Only forms that hold it on this Sn atom were counted, so that state may be a forced one, whose energy includes the cost of opening the site, or a lower form was missed. By a learned potential, the surface with 1 CO on its Sn atom is metastable by about 0.8 eV.", "r²SCAN+rVV10": 0.25, "HSE06-D3(BJ)": 0.44, "rev-vdW-DF2": 0.01, "RPBE": 0.13, "ωB97M-V": 0.34}, {"member": "DME", "note": "[surface] + DME → [Sn with 1 DME]. DME is 1,2-dimethoxyethane.", "r²SCAN+rVV10": -1.3, "HSE06-D3(BJ)": -0.97, "rev-vdW-DF2": -1.31, "RPBE": -0.4, "ωB97M-V": -1.3}, {"member": "NH₃", "note": "[surface] + NH₃ → [Sn with 1 NH₃].", "r²SCAN+rVV10": -1.49, "HSE06-D3(BJ)": -1.28, "rev-vdW-DF2": -1.62, "RPBE": -1.31, "ωB97M-V": -1.43}, {"member": "NMe₃", "note": "[surface] + NMe₃ → [Sn with 1 NMe₃]. NMe₃ is trimethylamine.", "r²SCAN+rVV10": -1.93, "HSE06-D3(BJ)": -1.6, "rev-vdW-DF2": -1.95, "RPBE": -0.93, "ωB97M-V": -1.9}, {"member": "N₂H₄", "note": "[surface] + N₂H₄ → [Sn with 1 N₂H₄].", "r²SCAN+rVV10": -1.76, "HSE06-D3(BJ)": -1.5, "rev-vdW-DF2": -1.9, "RPBE": -1.44, "ωB97M-V": -1.62}, {"member": "PEt₃", "note": "[surface] + PEt₃ → [Sn with 1 PEt₃]. PEt₃ is triethylphosphine. By a learned potential, the surface with 1 PEt₃ on its Sn atom is metastable by about 0.3 eV.", "r²SCAN+rVV10": -2.85, "HSE06-D3(BJ)": -2.66, "rev-vdW-DF2": -2.81, "RPBE": -1.49, "ωB97M-V": -2.74}, {"member": "PMe₃", "note": "[surface] + PMe₃ → [Sn with 1 PMe₃]. PMe₃ is trimethylphosphine. By a learned potential, the surface with 1 PMe₃ on its Sn atom is metastable by about 0.4 eV.", "r²SCAN+rVV10": -2.54, "HSE06-D3(BJ)": -2.4, "rev-vdW-DF2": -2.57, "RPBE": -1.69, "ωB97M-V": -2.42}, {"member": "THF", "note": "[surface] + THF → [Sn with 1 THF]. THF is tetrahydrofuran.", "r²SCAN+rVV10": -1.45, "HSE06-D3(BJ)": -1.17, "rev-vdW-DF2": -1.48, "RPBE": -0.77, "ωB97M-V": -1.44}, {"member": "TMEDA", "note": "[surface] + TMEDA → [Sn with 1 TMEDA]. TMEDA is tetramethylethylenediamine.", "r²SCAN+rVV10": -2.01, "HSE06-D3(BJ)": -1.64, "rev-vdW-DF2": -2.13, "RPBE": -0.93}, {"member": "en", "note": "[surface] + en → [Sn with 1 en]. en is ethylenediamine.", "r²SCAN+rVV10": -2.69, "HSE06-D3(BJ)": -2.37, "rev-vdW-DF2": -2.73, "RPBE": -1.71, "ωB97M-V": -2.59}, {"member": "py", "note": "[surface] + pyridine → [Sn with 1 py]. py is pyridine.", "r²SCAN+rVV10": -1.9, "HSE06-D3(BJ)": -1.67, "rev-vdW-DF2": -1.98, "RPBE": -1.28, "ωB97M-V": -1.86}], "agreement": {"margin": 0.03, "all methods but RPBE": {"on_each_member's_sign": {"agree": 11, "disagree": 0, "too_close_to_tell": 1}, "on_each_pair's_order": {"agree": 62, "disagree": 1, "too_close_to_tell": 3}}, "all methods": {"on_each_member's_sign": {"agree": 11, "disagree": 0, "too_close_to_tell": 1}, "on_each_pair's_order": {"agree": 52, "disagree": 10, "too_close_to_tell": 4}}, "HSE06-D3(BJ) against r²SCAN+rVV10": {"on_each_member's_sign": {"agree": 12, "disagree": 0}, "on_each_pair's_order": {"agree": 63, "disagree": 0, "too_close_to_tell": 3}, "mean_difference": 0.258, "mean_absolute_difference_as_percent_of_the_mean_size": 14.6, "mean_absolute_difference_in_changes_between_members_as_percent_of_their_mean_size": 8.9}, "rev-vdW-DF2 against r²SCAN+rVV10": {"on_each_member's_sign": {"agree": 11, "disagree": 0, "too_close_to_tell": 1}, "on_each_pair's_order": {"agree": 65, "disagree": 0, "too_close_to_tell": 1}, "mean_difference": -0.0742, "mean_absolute_difference_as_percent_of_the_mean_size": 4.6, "mean_absolute_difference_in_changes_between_members_as_percent_of_their_mean_size": 9.2}, "ωB97M-V against r²SCAN+rVV10": {"on_each_member's_sign": {"agree": 11, "disagree": 0}, "on_each_pair's_order": {"agree": 53, "disagree": 0, "too_close_to_tell": 2}, "mean_difference": 0.0709, "mean_absolute_difference_as_percent_of_the_mean_size": 4.1, "mean_absolute_difference_in_changes_between_members_as_percent_of_their_mean_size": 5.6}, "RPBE against r²SCAN+rVV10": {"on_each_member's_sign": {"agree": 12, "disagree": 0}, "on_each_pair's_order": {"agree": 53, "disagree": 9, "too_close_to_tell": 4}, "mean_difference": 0.683, "mean_absolute_difference_as_percent_of_the_mean_size": 39.8, "mean_absolute_difference_in_changes_between_members_as_percent_of_their_mean_size": 53.9}}}, {"quantity": "the energy for the atom to leave with its ligands, in eV", "methods_and_checks": ["A model of a step in thermal atomic layer etching. Materials and reagents are varied systematically, so this pair needn't be a known or workable etch. Each value is the energy of its equation's right side less the left, so a large positive one is a very unfavourable step. What isn't in square brackets is a gas. Each gas is the one written molecule, though some would condense or form dimers, as those of Al and Ga do strongly. Plane-wave PAW DFT, with no zero-point terms. Learned potentials proposed the structures, r²SCAN+rVV10 converged them, and any other method is a single point on those. RPBE has no dispersion term, so can put a state that dispersion binds, as it does a large adsorbed molecule, far too high. This sort of step hasn't been checked against measurements on surfaces. With two or more ligands on the atom, one search alone can miss a far lower form. "], "members": [{"member": "CH₃CN", "note": "[Sn with 1 CH₃CN] → [vacancy] + SnF₄(CH₃CN).", "r²SCAN+rVV10": 4.74, "HSE06-D3(BJ)": 4.07, "rev-vdW-DF2": 3.7, "RPBE": 1.7, "ωB97M-V": 4.47}, {"member": "CO", "note": "[Sn with 1 CO] → [vacancy] + SnF₄(CO). In r²SCAN+rVV10 the last CO's uptake costs energy. Only forms that hold it on this Sn atom were counted, so that state may be a forced one, whose energy includes the cost of opening the site, or a lower form was missed. By a learned potential, the surface with 1 CO on its Sn atom is metastable by about 0.8 eV.", "r²SCAN+rVV10": 3.96, "HSE06-D3(BJ)": 3.32, "rev-vdW-DF2": 3.02, "RPBE": 1.25, "ωB97M-V": 3.68}, {"member": "DME", "note": "[Sn with 1 DME] → [vacancy] + SnF₄(DME).", "r²SCAN+rVV10": 4.17, "HSE06-D3(BJ)": 3.65, "rev-vdW-DF2": 3.23, "RPBE": 1.26, "ωB97M-V": 4.0}, {"member": "NH₃", "note": "[Sn with 1 NH₃] → [vacancy] + SnF₄(NH₃).", "r²SCAN+rVV10": 4.67, "HSE06-D3(BJ)": 4.05, "rev-vdW-DF2": 3.68, "RPBE": 1.86, "ωB97M-V": 4.44}, {"member": "NMe₃", "note": "[Sn with 1 NMe₃] → [vacancy] + SnF₄(NMe₃).", "r²SCAN+rVV10": 4.84, "HSE06-D3(BJ)": 4.19, "rev-vdW-DF2": 3.8, "RPBE": 1.5, "ωB97M-V": 4.64}, {"member": "N₂H₄", "note": "[Sn with 1 N₂H₄] → [vacancy] + SnF₄(N₂H₄).", "r²SCAN+rVV10": 4.85, "HSE06-D3(BJ)": 4.24, "rev-vdW-DF2": 3.89, "RPBE": 1.97, "ωB97M-V": 4.58}, {"member": "PEt₃", "note": "[Sn with 1 PEt₃] → [vacancy] + SnF₄(PEt₃). By a learned potential, the surface with 1 PEt₃ on its Sn atom is metastable by about 0.3 eV.", "r²SCAN+rVV10": 5.7, "HSE06-D3(BJ)": 5.07, "rev-vdW-DF2": 4.56, "RPBE": 1.85, "ωB97M-V": 5.5}, {"member": "PMe₃", "note": "[Sn with 1 PMe₃] → [vacancy] + SnF₄(PMe₃). By a learned potential, the surface with 1 PMe₃ on its Sn atom is metastable by about 0.4 eV.", "r²SCAN+rVV10": 5.51, "HSE06-D3(BJ)": 4.93, "rev-vdW-DF2": 4.43, "RPBE": 2.08, "ωB97M-V": 5.31}, {"member": "THF", "note": "[Sn with 1 THF] → [vacancy] + SnF₄(THF).", "r²SCAN+rVV10": 4.81, "HSE06-D3(BJ)": 4.2, "rev-vdW-DF2": 3.78, "RPBE": 1.71, "ωB97M-V": 4.61}, {"member": "TMEDA", "note": "[Sn with 1 TMEDA] → [vacancy] + SnF₄(TMEDA).", "r²SCAN+rVV10": 3.86, "HSE06-D3(BJ)": 3.28, "rev-vdW-DF2": 3.06, "RPBE": 0.95}, {"member": "en", "note": "[Sn with 1 en] → [vacancy] + SnF₄(en).", "r²SCAN+rVV10": 4.77, "HSE06-D3(BJ)": 4.15, "rev-vdW-DF2": 3.83, "RPBE": 1.61, "ωB97M-V": 4.53}, {"member": "py", "note": "[Sn with 1 py] → [vacancy] + SnF₄(py).", "r²SCAN+rVV10": 5.0, "HSE06-D3(BJ)": 4.39, "rev-vdW-DF2": 3.97, "RPBE": 1.87, "ωB97M-V": 4.79}], "agreement": {"margin": 0.03, "all methods but RPBE": {"on_each_member's_sign": {"agree": 12, "disagree": 0}, "on_each_pair's_order": {"agree": 58, "disagree": 3, "too_close_to_tell": 5}}, "all methods": {"on_each_member's_sign": {"agree": 12, "disagree": 0}, "on_each_pair's_order": {"agree": 46, "disagree": 13, "too_close_to_tell": 7}}, "HSE06-D3(BJ) against r²SCAN+rVV10": {"on_each_member's_sign": {"agree": 12, "disagree": 0}, "on_each_pair's_order": {"agree": 62, "disagree": 0, "too_close_to_tell": 4}, "mean_difference": -0.612, "mean_absolute_difference_as_percent_of_the_mean_size": 12.9, "mean_absolute_difference_in_changes_between_members_as_percent_of_their_mean_size": 6.9}, "rev-vdW-DF2 against r²SCAN+rVV10": {"on_each_member's_sign": {"agree": 12, "disagree": 0}, "on_each_pair's_order": {"agree": 59, "disagree": 2, "too_close_to_tell": 5}, "mean_difference": -0.994, "mean_absolute_difference_as_percent_of_the_mean_size": 21.0, "mean_absolute_difference_in_changes_between_members_as_percent_of_their_mean_size": 15.6}, "ωB97M-V against r²SCAN+rVV10": {"on_each_member's_sign": {"agree": 11, "disagree": 0}, "on_each_pair's_order": {"agree": 50, "disagree": 0, "too_close_to_tell": 5}, "mean_difference": -0.225, "mean_absolute_difference_as_percent_of_the_mean_size": 4.7, "mean_absolute_difference_in_changes_between_members_as_percent_of_their_mean_size": 7.5}, "RPBE against r²SCAN+rVV10": {"on_each_member's_sign": {"agree": 12, "disagree": 0}, "on_each_pair's_order": {"agree": 49, "disagree": 9, "too_close_to_tell": 8}, "mean_difference": -3.11, "mean_absolute_difference_as_percent_of_the_mean_size": 65.5, "mean_absolute_difference_in_changes_between_members_as_percent_of_their_mean_size": 56.5}}}, {"quantity": "the energy of the whole removal from this site, in eV", "methods_and_checks": ["A model of a step in thermal atomic layer etching. Materials and reagents are varied systematically, so this pair needn't be a known or workable etch. Each value is the energy of its equation's right side less the left, so a large positive one is a very unfavourable step. What isn't in square brackets is a gas. Each gas is the one written molecule, though some would condense or form dimers, as those of Al and Ga do strongly. Plane-wave PAW DFT, with no zero-point terms. Learned potentials proposed the structures, r²SCAN+rVV10 converged them, and any other method is a single point on those. RPBE has no dispersion term, so can put a state that dispersion binds, as it does a large adsorbed molecule, far too high. This sort of step hasn't been checked against measurements on surfaces. With two or more ligands on the atom, one search alone can miss a far lower form. "], "members": [{"member": "CH₃CN", "note": "[surface] + CH₃CN → [vacancy] + SnF₄(CH₃CN).", "r²SCAN+rVV10": 3.69, "HSE06-D3(BJ)": 3.26, "rev-vdW-DF2": 2.56, "RPBE": 1.0, "ωB97M-V": 3.5}, {"member": "CO", "note": "[surface] + CO → [vacancy] + SnF₄(CO).", "r²SCAN+rVV10": 4.21, "HSE06-D3(BJ)": 3.76, "rev-vdW-DF2": 3.02, "RPBE": 1.38, "ωB97M-V": 4.03}, {"member": "DME", "note": "[surface] + DME → [vacancy] + SnF₄(DME).", "r²SCAN+rVV10": 2.87, "HSE06-D3(BJ)": 2.68, "rev-vdW-DF2": 1.92, "RPBE": 0.86, "ωB97M-V": 2.7}, {"member": "NH₃", "note": "[surface] + NH₃ → [vacancy] + SnF₄(NH₃).", "r²SCAN+rVV10": 3.19, "HSE06-D3(BJ)": 2.77, "rev-vdW-DF2": 2.07, "RPBE": 0.54, "ωB97M-V": 3.01}, {"member": "NMe₃", "note": "[surface] + NMe₃ → [vacancy] + SnF₄(NMe₃).", "r²SCAN+rVV10": 2.91, "HSE06-D3(BJ)": 2.59, "rev-vdW-DF2": 1.85, "RPBE": 0.57, "ωB97M-V": 2.74}, {"member": "N₂H₄", "note": "[surface] + N₂H₄ → [vacancy] + SnF₄(N₂H₄).", "r²SCAN+rVV10": 3.09, "HSE06-D3(BJ)": 2.74, "rev-vdW-DF2": 1.99, "RPBE": 0.53, "ωB97M-V": 2.96}, {"member": "PEt₃", "note": "[surface] + PEt₃ → [vacancy] + SnF₄(PEt₃).", "r²SCAN+rVV10": 2.84, "HSE06-D3(BJ)": 2.41, "rev-vdW-DF2": 1.74, "RPBE": 0.35, "ωB97M-V": 2.76}, {"member": "PMe₃", "note": "[surface] + PMe₃ → [vacancy] + SnF₄(PMe₃).", "r²SCAN+rVV10": 2.97, "HSE06-D3(BJ)": 2.53, "rev-vdW-DF2": 1.86, "RPBE": 0.39, "ωB97M-V": 2.88}, {"member": "THF", "note": "[surface] + THF → [vacancy] + SnF₄(THF).", "r²SCAN+rVV10": 3.36, "HSE06-D3(BJ)": 3.04, "rev-vdW-DF2": 2.3, "RPBE": 0.94, "ωB97M-V": 3.17}, {"member": "TMEDA", "note": "[surface] + TMEDA → [vacancy] + SnF₄(TMEDA).", "r²SCAN+rVV10": 1.85, "HSE06-D3(BJ)": 1.64, "rev-vdW-DF2": 0.93, "RPBE": 0.02, "ωB97M-V": 1.69}, {"member": "en", "note": "[surface] + en → [vacancy] + SnF₄(en).", "r²SCAN+rVV10": 2.08, "HSE06-D3(BJ)": 1.78, "rev-vdW-DF2": 1.1, "RPBE": -0.1, "ωB97M-V": 1.94}, {"member": "py", "note": "[surface] + pyridine → [vacancy] + SnF₄(py).", "r²SCAN+rVV10": 3.11, "HSE06-D3(BJ)": 2.71, "rev-vdW-DF2": 1.99, "RPBE": 0.59, "ωB97M-V": 2.93}], "agreement": {"margin": 0.03, "all methods but RPBE": {"on_each_member's_sign": {"agree": 12, "disagree": 0}, "on_each_pair's_order": {"agree": 58, "disagree": 4, "too_close_to_tell": 4}}, "all methods": {"on_each_member's_sign": {"agree": 10, "disagree": 1, "too_close_to_tell": 1}, "on_each_pair's_order": {"agree": 51, "disagree": 10, "too_close_to_tell": 5}}, "HSE06-D3(BJ) against r²SCAN+rVV10": {"on_each_member's_sign": {"agree": 12, "disagree": 0}, "on_each_pair's_order": {"agree": 59, "disagree": 3, "too_close_to_tell": 4}, "mean_difference": -0.355, "mean_absolute_difference_as_percent_of_the_mean_size": 11.8, "mean_absolute_difference_in_changes_between_members_as_percent_of_their_mean_size": 14.5}, "rev-vdW-DF2 against r²SCAN+rVV10": {"on_each_member's_sign": {"agree": 12, "disagree": 0}, "on_each_pair's_order": {"agree": 61, "disagree": 2, "too_close_to_tell": 3}, "mean_difference": -1.07, "mean_absolute_difference_as_percent_of_the_mean_size": 35.5, "mean_absolute_difference_in_changes_between_members_as_percent_of_their_mean_size": 13.0}, "ωB97M-V against r²SCAN+rVV10": {"on_each_member's_sign": {"agree": 12, "disagree": 0}, "on_each_pair's_order": {"agree": 63, "disagree": 0, "too_close_to_tell": 3}, "mean_difference": -0.155, "mean_absolute_difference_as_percent_of_the_mean_size": 5.1, "mean_absolute_difference_in_changes_between_members_as_percent_of_their_mean_size": 5.9}, "RPBE against r²SCAN+rVV10": {"on_each_member's_sign": {"agree": 10, "disagree": 1, "too_close_to_tell": 1}, "on_each_pair's_order": {"agree": 52, "disagree": 9, "too_close_to_tell": 5}, "mean_difference": -2.43, "mean_absolute_difference_as_percent_of_the_mean_size": 80.5, "mean_absolute_difference_in_changes_between_members_as_percent_of_their_mean_size": 47.5}}}, {"quantity": "the energy of the whole removal from the bulk crystal, in eV", "methods_and_checks": ["A model of a step in thermal atomic layer etching. Materials and reagents are varied systematically, so this pair needn't be a known or workable etch. Each value is the energy of its equation's right side less the left, so a large positive one is a very unfavourable step. What isn't in square brackets is a gas. Each gas is the one written molecule, though some would condense or form dimers, as those of Al and Ga do strongly. Plane-wave PAW DFT, with no zero-point terms. Learned potentials proposed the structures, r²SCAN+rVV10 converged them, and any other method is a single point on those. RPBE has no dispersion term, so can put a state that dispersion binds, as it does a large adsorbed molecule, far too high. This sort of step hasn't been checked against measurements on surfaces. With two or more ligands on the atom, one search alone can miss a far lower form. "], "members": [{"member": "CH₃CN", "note": "[Sn's share of the crystal] + CH₃CN → SnF₄(CH₃CN).", "r²SCAN+rVV10": 1.26, "HSE06-D3(BJ)": 0.96, "rev-vdW-DF2": 0.75, "RPBE": -0.17, "ωB97M-V": 1.16}, {"member": "CO", "note": "[Sn's share of the crystal] + CO → SnF₄(CO).", "r²SCAN+rVV10": 1.78, "HSE06-D3(BJ)": 1.46, "rev-vdW-DF2": 1.21, "RPBE": 0.21, "ωB97M-V": 1.69}, {"member": "DME", "note": "[Sn's share of the crystal] + DME → SnF₄(DME).", "r²SCAN+rVV10": 0.43, "HSE06-D3(BJ)": 0.38, "rev-vdW-DF2": 0.11, "RPBE": -0.31, "ωB97M-V": 0.36}, {"member": "NH₃", "note": "[Sn's share of the crystal] + NH₃ → SnF₄(NH₃).", "r²SCAN+rVV10": 0.76, "HSE06-D3(BJ)": 0.47, "rev-vdW-DF2": 0.26, "RPBE": -0.63, "ωB97M-V": 0.67}, {"member": "NMe₃", "note": "[Sn's share of the crystal] + NMe₃ → SnF₄(NMe₃).", "r²SCAN+rVV10": 0.48, "HSE06-D3(BJ)": 0.29, "rev-vdW-DF2": 0.04, "RPBE": -0.6, "ωB97M-V": 0.41}, {"member": "N₂H₄", "note": "[Sn's share of the crystal] + N₂H₄ → SnF₄(N₂H₄).", "r²SCAN+rVV10": 0.65, "HSE06-D3(BJ)": 0.44, "rev-vdW-DF2": 0.18, "RPBE": -0.65, "ωB97M-V": 0.62}, {"member": "PEt₃", "note": "[Sn's share of the crystal] + PEt₃ → SnF₄(PEt₃).", "r²SCAN+rVV10": 0.41, "HSE06-D3(BJ)": 0.12, "rev-vdW-DF2": -0.07, "RPBE": -0.82, "ωB97M-V": 0.42}, {"member": "PMe₃", "note": "[Sn's share of the crystal] + PMe₃ → SnF₄(PMe₃).", "r²SCAN+rVV10": 0.54, "HSE06-D3(BJ)": 0.23, "rev-vdW-DF2": 0.04, "RPBE": -0.78, "ωB97M-V": 0.55}, {"member": "THF", "note": "[Sn's share of the crystal] + THF → SnF₄(THF).", "r²SCAN+rVV10": 0.93, "HSE06-D3(BJ)": 0.74, "rev-vdW-DF2": 0.49, "RPBE": -0.24, "ωB97M-V": 0.84}, {"member": "TMEDA", "note": "[Sn's share of the crystal] + TMEDA → SnF₄(TMEDA).", "r²SCAN+rVV10": -0.58, "HSE06-D3(BJ)": -0.66, "rev-vdW-DF2": -0.88, "RPBE": -1.15, "ωB97M-V": -0.64}, {"member": "en", "note": "[Sn's share of the crystal] + en → SnF₄(en).", "r²SCAN+rVV10": -0.35, "HSE06-D3(BJ)": -0.52, "rev-vdW-DF2": -0.71, "RPBE": -1.28, "ωB97M-V": -0.4}, {"member": "py", "note": "[Sn's share of the crystal] + pyridine → SnF₄(py).", "r²SCAN+rVV10": 0.68, "HSE06-D3(BJ)": 0.41, "rev-vdW-DF2": 0.18, "RPBE": -0.59, "ωB97M-V": 0.6}], "agreement": {"margin": 0.03, "all methods but RPBE": {"on_each_member's_sign": {"agree": 11, "disagree": 1}, "on_each_pair's_order": {"agree": 58, "disagree": 4, "too_close_to_tell": 4}}, "all methods": {"on_each_member's_sign": {"agree": 3, "disagree": 9}, "on_each_pair's_order": {"agree": 51, "disagree": 10, "too_close_to_tell": 5}}, "HSE06-D3(BJ) against r²SCAN+rVV10": {"on_each_member's_sign": {"agree": 12, "disagree": 0}, "on_each_pair's_order": {"agree": 59, "disagree": 3, "too_close_to_tell": 4}, "mean_difference": -0.223, "mean_absolute_difference_as_percent_of_the_mean_size": 30.2, "mean_absolute_difference_in_changes_between_members_as_percent_of_their_mean_size": 14.7}, "rev-vdW-DF2 against r²SCAN+rVV10": {"on_each_member's_sign": {"agree": 11, "disagree": 1}, "on_each_pair's_order": {"agree": 61, "disagree": 2, "too_close_to_tell": 3}, "mean_difference": -0.449, "mean_absolute_difference_as_percent_of_the_mean_size": 60.9, "mean_absolute_difference_in_changes_between_members_as_percent_of_their_mean_size": 13.2}, "ωB97M-V against r²SCAN+rVV10": {"on_each_member's_sign": {"agree": 12, "disagree": 0}, "on_each_pair's_order": {"agree": 63, "disagree": 0, "too_close_to_tell": 3}, "mean_difference": -0.0592, "mean_absolute_difference_as_percent_of_the_mean_size": 8.5, "mean_absolute_difference_in_changes_between_members_as_percent_of_their_mean_size": 6.0}, "RPBE against r²SCAN+rVV10": {"on_each_member's_sign": {"agree": 3, "disagree": 9}, "on_each_pair's_order": {"agree": 52, "disagree": 9, "too_close_to_tell": 5}, "mean_difference": -1.17, "mean_absolute_difference_as_percent_of_the_mean_size": 158.2, "mean_absolute_difference_in_changes_between_members_as_percent_of_their_mean_size": 47.5}}}]}